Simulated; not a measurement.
{"material": "P6₃/mmc Ta₂GaC(0001) on P-4m2 Si₃Ge(112) [diamond structure (110)]", "family": "metals on semiconductors and insulators", "design": {"substrate": "Si3Ge", "film": "Ta2GaC", "fit": 1}, "method": "One abrupt interface between two stoichiometric slabs in vacuum, at 0 K, with the film strained to the substrate. Indices are on the axes of each space group's standard setting. Each crystal was relaxed beforehand in r²SCAN+rVV10 in VASP. The learned potential PET-MAD ranked its faces and endings, and with D3 chose the arrangement, and but for magnetic metals and some other magnets set the film's thinning and inner displacements and each slab's far face, which DFT holds as they are. r²SCAN+rVV10 in our DFT code (PAW, 480 eV, dipole correction) relaxed up to 6 Å on each side of the interface, and the same atoms of each slab alone, for up to three pairs of endings. The values are those of the pair with the highest work of separation less the cost of its two cuts, which is the potential's less what the bare slabs gain in DFT. Band edges are those of the unstrained bulk crystals in HSE06, plus any spin–orbit shift from r²SCAN in VASP, lined up by the atoms' potentials in each slab's middle, and followed to the interface along any field there.", "check_against_measurements": {"summary": "The barriers were compared with published measurements on 249 pairs, whatever face was measured and with a pair's two barriers related by its measured gap, and were 0.45 eV off for electrons and 0.53 for holes (root mean square), with the largest misses on wide gaps. Their differences between two substrates under one metal beat predicting none, though for electrons only narrowly without the gaps of over 5 eV, but those between two metals on one substrate didn't: they were 0.44 eV off against 0.38, though 70% of those measured at 0.2 eV or more had the right sign. The works were compared with those of 62 pairs, mostly from liquid drops on ceramics or glass and then raised by 28% (the median by which the solid metals' calculated surface energies exceed their liquids' measured surface tensions), and were 0.76 J/m² too high on average, most of all on nitrides, SiC and diamond, and their differences were worse than predicting none (1.04 against 0.54 J/m²). The dipole is unchecked. Where two metals' barriers were calculated to differ by 0.65 eV or more, the measured difference was typically a third of that, so a ranking of metals is the calculation's, and may not hold in real contacts. The 25 electron barriers that were calculated at 0.6 eV or less, with 1.5 eV or more for holes, were 0.5 eV too low on average. About a fifth of the library was added after this comparison: most of its magnets, ordered alloys and semimetals, every crystal of over 24 atoms, and those with Pr, Nd or a noble gas. Eleven electron barriers with those metals, seven of them Cr's, were then 0.77 eV off, or 0.43 without Cr on BN, which was 2.2 eV too low. Three more were stopped unfinished.", "properties": {"electron barrier": {"bar": "missed, with an error in a change of substrate of 0.63 eV, against a bar of 0.40 and 1.31 for predicting no change", "least_change_taken_as_resolved": "0.65 eV"}, "hole barrier": {"bar": "missed, with an error in a change of substrate of 0.80 eV, against a bar of 0.40 and 1.71 for predicting no change", "least_change_taken_as_resolved": "0.8 eV"}}, "failed": {"a barrier's change between two metals on one substrate": "an error of 0.44 eV, against a bar of 0.40 and 0.38 for predicting no change", "work of separation": "an error in a change of 1.04 J/m², against a bar of 0.45 and 0.54 for predicting no change"}}, "known_limit": "Against measurements of liquid metals on crystals with a gap, this method's works of separation did worse than predicting no change. They are those of ideal, clean faces, and can be many times the measured ones, above all on diamond, SiC and nitrides.", "warnings": ["Si₃Ge is a small ordered cell, which stands for a crystal whose mixed atoms are usually disordered. Its gap and band edges may differ from a random one's by a few tenths of an eV.", "Nothing tests how far the two crystals would react in time, or whether this interface could be grown. Other faces, endings or oxygen contents can give very different values."], "caution": "Some of these results are doubtful; see the notes after them.", "substrate": {"formula": "Si3Ge", "space_group": "P-4m2", "lattice_lengths_A": [3.868, 3.868, 5.496], "face": "(112)", "cells_in_the_ending": 1, "outer_planes_before_relaxing": "Si₃Ge, Si₃Ge at 2.0 Å", "on_the_relaxed_bare_face": "each element's outermost atom lies at a depth of 0.0 Å for Ge and 0.3 Å for Si", "hse06_gap_eV": 0.82, "r2scan_rvv10_gap_without_spin_orbit_coupling_eV": 0.47, "spin_orbit_coupling_included": true, "bare_ionisation_energy_eV": 5.24, "bare_electron_affinity_eV": 4.42}, "film": {"formula": "Ta2GaC", "space_group": "P6_3/mmc", "lattice_lengths_A": [3.097, 3.097, 13.534], "face": "(0001)", "cells_in_the_ending": 1, "outer_planes_before_relaxing": "Ta, C at 1.2 Å, Ta at 2.5 Å", "on_the_relaxed_bare_face": "each element's outermost atom lies at a depth of 0.0 Å for Ta, 1.2 Å for C and 4.5 Å for Ga", "note": "The lattice lengths are the unstrained crystal's, and the bare levels the strained film's.", "bare_work_function_eV": 5.04}, "fit": "10 cells of Ta₂GaC(0001) on 2 of Si₃Ge(112), with [1-100] along [1-10], in 84.8 Å² and 184 atoms; the film is strained by +2.0% and +0.2% in the plane and −1.0% along its normal", "values": {"electron_barrier_eV": 0.29, "hole_barrier_eV": 0.53, "work_of_separation_J_per_m2": 4.04, "shortest_distance_across_A": 2.55, "interface_dipole_eV": 0.33}, "standard_errors": {}, "definitions": {"electron_barrier_eV": "The substrate's conduction edge less the Fermi level.", "hole_barrier_eV": "The Fermi level less the substrate's valence edge.", "work_of_separation_J_per_m2": "The energy to part the interface into two relaxed slabs, with the film still strained.", "shortest_distance_across_A": "The shortest distance between an atom of the substrate and one of the film.", "interface_dipole_eV": "How far joining raises the film's levels against the substrate's, from where a common vacuum level puts them."}, "search": ["the learned potential PET-MAD, with D3's dispersion, relaxed 32 placings of 2 pairs of endings, and has a work of separation of 4.17 J/m² for this one", "Si₃Ge ends, before relaxing and in one cell of its face, in Si₃Ge, Si₃Ge at 2.0 Å", "Ta₂GaC ends, before relaxing and in one cell of its face, in Ta, C at 1.2 Å, Ta at 2.5 Å", "Si₃Ge's indices are on its ordered cell's axes, and its (112) is the (110) face of its parent diamond structure", "the far face of Si₃Ge, away from the interface, is capped with hydrogen, which the count of atoms includes"], "other_endings": [], "bonding": "shortest distance across 2.55 Å (Ta–Ge, the film's atom first); contacts within 1.17 times their covalent radii and 0.7 Å of both atoms' shortest: Ta–Ge 7.1 per nm² at 2.55–2.97 Å, Ta–Si 21.2 per nm² at 2.57–2.99 Å", "structure": {"cell_A": [[5.47, 0.0, 0.0], [0.0, 15.509, 0.0], [0.0, 0.0, 50.4]], "symbols": "Si Ge Si Si Si Ge Si Si Si Ge Si Si Si Ge Si Si Si Ge Si Si Si Ge Si Si Si Ge Si Si Si Ge Si Si Si Ge Si Si Si Ge Si Si Si Ge Si Si Si Ge Si Si H H H H Si Ge Si Si Si Ge Si Si Si Ge Si Si Si Ge Si Si Si Ge Si Si Si Ge Si Si Si Ge Si Si Si Ge Si Si Si Ge Si Si Si Ge Si Si Si Ge Si Si Si Ge Si Si H H H H Ga Ta C Ta Ga Ta C Ta Ga Ta C Ta Ga Ta C Ta Ga Ta C Ta Ga Ta C Ta Ga Ta C Ta Ga Ta C Ta Ga Ta C Ta Ga Ta C Ta Ga Ta C Ta Ga Ta C Ta Ga Ta C Ta Ga Ta C Ta Ga Ta C Ta Ga Ta C Ta Ga Ta C Ta Ga Ta C Ta Ga Ta C Ta Ga Ta C Ta", "substrate_atoms": 104, "positions_from_the_learned_potential_A": [[1.41, 3.8, 8.43], [2.72, 5.78, 8.44], [2.72, 1.87, 8.46], [1.35, 7.72, 8.46], [4.11, 1.85, 10.35], [0.01, 3.82, 10.35], [5.47, 7.69, 10.37], [4.1, 5.77, 10.38], [1.37, 7.66, 12.28], [2.73, 1.87, 12.3], [2.74, 5.75, 12.3], [1.37, 3.84, 12.32], [4.1, 5.72, 14.22], [0.0, 7.68, 14.23], [0.0, 3.8, 14.23], [4.1, 1.89, 14.25], [1.37, 3.79, 16.15], [2.74, 5.75, 16.17], [2.74, 1.88, 16.17], [1.37, 7.71, 16.19], [4.1, 1.86, 18.09], [0.0, 3.82, 18.11], [0.0, 7.7, 18.11], [4.1, 5.78, 18.13], [1.37, 7.69, 20.03], [2.74, 1.89, 20.05], [2.74, 5.77, 20.05], [1.37, 3.85, 20.07], [4.1, 5.76, 21.97], [0.0, 7.72, 21.99], [0.0, 3.84, 21.99], [4.1, 1.92, 22.01], [1.37, 3.83, 23.91], [2.74, 5.79, 23.93], [2.74, 1.91, 23.93], [1.37, 7.75, 23.95], [4.05, 1.87, 25.87], [5.34, 3.85, 25.79], [5.46, 7.72, 25.87], [4.04, 5.82, 25.92], [1.38, 7.76, 27.77], [2.57, 1.97, 27.76], [2.54, 5.73, 27.75], [1.1, 3.87, 27.77], [3.25, 5.18, 29.88], [0.75, 14.9, 29.91], [5.41, 3.89, 29.86], [3.27, 2.59, 29.92], [0.53, 3.8, 7.22], [3.62, 5.8, 7.2], [3.58, 1.84, 7.23], [0.48, 7.72, 7.24], [1.41, 11.55, 8.43], [2.72, 13.53, 8.44], [2.72, 9.62, 8.46], [1.35, 15.47, 8.46], [4.11, 9.61, 10.35], [0.01, 11.57, 10.35], [5.47, 15.44, 10.37], [4.1, 13.53, 10.38], [1.37, 15.42, 12.28], [2.73, 9.63, 12.3], [2.74, 13.5, 12.3], [1.37, 11.59, 12.32], [4.1, 13.48, 14.22], [0.0, 15.44, 14.23], [0.0, 11.56, 14.23], [4.1, 9.64, 14.25], [1.37, 11.55, 16.15], [2.74, 13.51, 16.17], [2.74, 9.63, 16.17], [1.37, 15.46, 16.19], [4.1, 9.62, 18.09], [0.0, 11.58, 18.11], [5.47, 15.45, 18.11], [4.1, 13.54, 18.13], [1.37, 15.44, 20.03], [2.74, 9.65, 20.05], [2.74, 13.52, 20.05], [1.37, 11.61, 20.07], [4.1, 13.51, 21.97], [0.0, 15.47, 21.99], [0.0, 11.6, 21.99], [4.1, 9.68, 22.01], [1.37, 11.58, 23.91], [2.74, 13.54, 23.93], [2.74, 9.67, 23.93], [1.37, 15.5, 23.95], [4.15, 9.64, 25.82], [0.06, 11.59, 25.87], [0.02, 15.48, 25.88], [4.2, 13.56, 25.83], [1.48, 15.37, 27.74], [2.88, 9.66, 27.81], [2.95, 13.53, 27.76], [1.56, 11.64, 27.73], [4.06, 13.4, 29.87], [0.49, 7.89, 29.93], [0.74, 11.97, 29.85], [3.94, 9.86, 29.94], [0.53, 11.55, 7.22], [3.62, 13.56, 7.2], [3.58, 9.59, 7.23], [0.48, 15.48, 7.24], [1.07, 14.79, 43.2], [1.99, 0.83, 41.09], [2.9, 14.79, 39.87], [1.09, 14.79, 38.63], [2.02, 0.83, 36.5], [1.08, 14.77, 34.36], [2.85, 14.81, 33.13], [2.02, 0.91, 31.92], [1.07, 2.38, 43.2], [1.99, 3.94, 41.09], [2.9, 2.38, 39.87], [1.09, 2.39, 38.63], [2.02, 3.93, 36.5], [1.11, 2.39, 34.39], [2.93, 2.41, 33.2], [1.97, 3.93, 31.86], [3.8, 0.83, 43.2], [4.72, 2.38, 41.09], [0.17, 0.83, 39.87], [3.82, 0.83, 38.63], [4.75, 2.38, 36.5], [3.83, 0.82, 34.38], [0.22, 0.84, 33.17], [4.77, 2.4, 31.98], [1.07, 5.48, 43.2], [1.99, 7.04, 41.09], [2.9, 5.49, 39.87], [1.09, 5.49, 38.63], [2.02, 7.04, 36.5], [1.11, 5.49, 34.39], [2.94, 5.46, 33.19], [2.03, 6.97, 31.93], [3.8, 3.93, 43.2], [4.72, 5.49, 41.09], [0.17, 3.93, 39.87], [3.82, 3.94, 38.63], [4.75, 5.49, 36.5], [3.82, 3.95, 34.39], [0.17, 3.95, 33.22], [4.79, 5.52, 31.91], [1.07, 8.59, 43.2], [1.99, 10.14, 41.09], [2.9, 8.59, 39.87], [1.09, 8.59, 38.63], [2.02, 10.14, 36.5], [1.08, 8.62, 34.37], [2.85, 8.59, 33.13], [1.97, 10.12, 31.83], [3.8, 7.03, 43.2], [4.72, 8.59, 41.09], [0.17, 7.04, 39.87], [3.82, 7.04, 38.63], [4.75, 8.59, 36.5], [3.83, 7.05, 34.38], [0.22, 7.04, 33.19], [4.68, 8.56, 32.01], [1.07, 11.69, 43.2], [1.99, 13.24, 41.09], [2.9, 11.69, 39.87], [1.09, 11.69, 38.63], [2.02, 13.24, 36.5], [1.04, 11.7, 34.31], [2.84, 11.68, 33.06], [1.99, 13.27, 31.82], [3.8, 10.14, 43.2], [4.72, 11.69, 41.09], [0.17, 10.14, 39.87], [3.82, 10.14, 38.63], [4.75, 11.69, 36.5], [3.79, 10.17, 34.34], [0.15, 10.14, 33.09], [4.66, 11.66, 31.83], [3.8, 13.24, 43.2], [4.72, 14.79, 41.09], [0.17, 13.24, 39.87], [3.82, 13.24, 38.63], [4.75, 14.79, 36.5], [3.78, 13.21, 34.32], [0.15, 13.24, 33.08], [4.69, 14.82, 31.99]], "relaxed_positions_A": [[1.41, 3.8, 8.43], [2.72, 5.78, 8.44], [2.72, 1.87, 8.46], [1.35, 7.72, 8.46], [4.11, 1.85, 10.35], [0.01, 3.82, 10.35], [5.47, 7.69, 10.37], [4.1, 5.77, 10.38], [1.37, 7.66, 12.28], [2.73, 1.87, 12.3], [2.74, 5.75, 12.3], [1.37, 3.84, 12.32], [4.1, 5.72, 14.22], [0.0, 7.68, 14.23], [0.0, 3.8, 14.23], [4.1, 1.89, 14.25], [1.37, 3.79, 16.15], [2.74, 5.75, 16.17], [2.74, 1.88, 16.17], [1.37, 7.71, 16.19], [4.1, 1.86, 18.09], [0.0, 3.82, 18.11], [0.0, 7.7, 18.11], [4.1, 5.78, 18.13], [1.37, 7.69, 20.03], [2.74, 1.89, 20.05], [2.74, 5.77, 20.05], [1.37, 3.85, 20.07], [4.1, 5.76, 21.97], [0.0, 7.72, 21.99], [0.0, 3.84, 21.99], [4.1, 1.92, 22.01], [1.37, 3.83, 23.91], [2.74, 5.79, 23.93], [2.74, 1.91, 23.93], [1.37, 7.75, 23.95], [4.05, 1.88, 25.87], [5.36, 3.85, 25.8], [5.47, 7.72, 25.88], [4.04, 5.82, 25.92], [1.42, 7.8, 27.77], [2.56, 1.94, 27.77], [2.56, 5.75, 27.78], [1.11, 3.87, 27.79], [3.24, 5.16, 29.92], [0.69, 15.04, 29.98], [5.36, 3.87, 29.88], [3.25, 2.58, 29.93], [0.53, 3.8, 7.22], [3.62, 5.8, 7.2], [3.58, 1.84, 7.23], [0.48, 7.72, 7.24], [1.41, 11.55, 8.43], [2.72, 13.53, 8.44], [2.72, 9.62, 8.46], [1.35, 15.47, 8.46], [4.11, 9.61, 10.35], [0.01, 11.57, 10.35], [5.47, 15.44, 10.37], [4.1, 13.53, 10.38], [1.37, 15.42, 12.28], [2.73, 9.63, 12.3], [2.74, 13.5, 12.3], [1.37, 11.59, 12.32], [4.1, 13.48, 14.22], [0.0, 15.44, 14.23], [0.0, 11.56, 14.23], [4.1, 9.64, 14.25], [1.37, 11.55, 16.15], [2.74, 13.51, 16.17], [2.74, 9.63, 16.17], [1.37, 15.46, 16.19], [4.1, 9.62, 18.09], [0.0, 11.58, 18.11], [5.47, 15.45, 18.11], [4.1, 13.54, 18.13], [1.37, 15.44, 20.03], [2.74, 9.65, 20.05], [2.74, 13.52, 20.05], [1.37, 11.61, 20.07], [4.1, 13.51, 21.97], [0.0, 15.47, 21.99], [0.0, 11.6, 21.99], [4.1, 9.68, 22.01], [1.37, 11.58, 23.91], [2.74, 13.54, 23.93], [2.74, 9.67, 23.93], [1.37, 15.5, 23.95], [4.18, 9.65, 25.79], [0.06, 11.6, 25.87], [0.01, 15.48, 25.88], [4.18, 13.55, 25.84], [1.43, 15.35, 27.77], [2.91, 9.68, 27.76], [2.91, 13.5, 27.78], [1.52, 11.62, 27.75], [3.79, 13.37, 29.97], [0.67, 8.14, 29.99], [0.94, 11.61, 29.99], [3.78, 9.85, 29.99], [0.53, 11.55, 7.22], [3.62, 13.56, 7.2], [3.58, 9.59, 7.23], [0.48, 15.48, 7.24], [1.03, 14.71, 43.25], [1.95, 0.76, 41.14], [2.87, 14.72, 39.92], [1.05, 14.72, 38.68], [1.98, 0.76, 36.55], [1.06, 14.7, 34.41], [2.83, 14.74, 33.18], [1.98, 0.83, 31.98], [1.03, 2.31, 43.25], [1.95, 3.86, 41.14], [2.87, 2.31, 39.92], [1.05, 2.31, 38.68], [1.98, 3.86, 36.55], [1.08, 2.31, 34.44], [2.91, 2.34, 33.23], [1.99, 3.86, 31.92], [3.76, 0.76, 43.25], [4.69, 2.31, 41.14], [0.13, 0.76, 39.92], [3.79, 0.76, 38.68], [4.72, 2.31, 36.55], [3.8, 0.75, 34.44], [0.17, 0.77, 33.21], [4.73, 2.34, 32.02], [1.03, 5.41, 43.25], [1.95, 6.96, 41.14], [2.87, 5.41, 39.92], [1.05, 5.41, 38.68], [1.98, 6.96, 36.55], [1.08, 5.41, 34.44], [2.91, 5.39, 33.23], [1.97, 6.89, 31.99], [3.76, 3.86, 43.25], [4.69, 5.41, 41.14], [0.13, 3.86, 39.92], [3.79, 3.86, 38.68], [4.72, 5.41, 36.55], [3.79, 3.86, 34.45], [0.17, 3.86, 33.25], [4.72, 5.38, 32.02], [1.03, 8.51, 43.25], [1.95, 10.07, 41.14], [2.87, 8.51, 39.92], [1.05, 8.52, 38.68], [1.98, 10.06, 36.55], [1.05, 8.53, 34.42], [2.83, 8.49, 33.18], [1.94, 10.03, 31.89], [3.76, 6.96, 43.25], [4.69, 8.51, 41.14], [0.13, 6.96, 39.92], [3.79, 6.96, 38.68], [4.72, 8.51, 36.55], [3.8, 6.97, 34.44], [0.16, 6.95, 33.21], [4.65, 8.47, 32.02], [1.03, 11.61, 43.25], [1.95, 13.17, 41.14], [2.87, 11.62, 39.92], [1.05, 11.62, 38.68], [1.98, 13.17, 36.55], [1.01, 11.62, 34.36], [2.82, 11.61, 33.12], [1.95, 13.2, 31.89], [3.76, 10.06, 43.25], [4.69, 11.62, 41.14], [0.13, 10.06, 39.92], [3.79, 10.07, 38.68], [4.72, 11.61, 36.55], [3.75, 10.08, 34.38], [0.11, 10.05, 33.14], [4.65, 11.61, 31.88], [3.76, 13.16, 43.25], [4.69, 14.72, 41.14], [0.13, 13.17, 39.92], [3.79, 13.17, 38.68], [4.72, 14.72, 36.55], [3.75, 13.15, 34.38], [0.11, 13.18, 33.14], [4.65, 14.76, 32.02]], "largest_force_eV_per_A": 0.057}, "notes_on_the_results": {"warnings": ["Alone, the slab of Si₃Ge has states deep in its gap, as a face that isn't fully reconstructed does. Its bare levels, the dipole and the work may therefore be far from a real surface's, and so may the line-up where the crystals hardly bond.", "The crystals have begun to react or mix, and the values include that. These atoms have lost at least half of their shortest bonds to their own crystal, and are bonded to the other: 1 Si of Si₃Ge (from Si to Ta)."]}, "run_times": ["structure search with the learned potential PET-MAD and D3 (184 atoms): 410 s on 16 vCPUs (AMD EPYC).", "r²SCAN+rVV10 potentials and edges of a bulk crystal in our DFT code (4 atoms): 4 s on 16 vCPUs (AMD EPYC).", "HSE06 band edges of a bulk crystal in our DFT code (4 atoms): 7 s on 16 vCPUs (AMD EPYC).", "r²SCAN+rVV10 relaxation of a slab in our DFT code, 3 runs (80 to 184 atoms): 95 to 2,357 s each on 16 vCPUs (AMD EPYC, Intel Xeon).", "r²SCAN+rVV10 single point of a slab in our DFT code, 3 runs (80 to 184 atoms): 77 to 290 s each on 16 vCPUs (AMD EPYC, Intel Xeon)."]}